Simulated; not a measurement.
{"formula": "Ba2Al2Bi3", "space_group": "C2/m", "property": "Bader charges", "method": {"name": "r²SCAN+rVV10, with Bader's analysis of the density", "program": "our DFT code", "known_error": "In our tests on over 100 crystals, our DFT code's and VASP's mean charges of an element differed by 0.01 e in the median, and by about 0.3 e at most, in perchlorates, where our DFT code's match a calculation with all the electrons."}, "notes": ["Sites are numbered by element in the order of the structure's list, and are given only where an element's atoms differ by 0.05 e or more.", "A Bader charge is not an oxidation state: in a salt it's usually smaller, and in an alloy it also counts how the atoms share the space.", "Our own script averages the atoms' charges, and gives any maximum of the density on a bond between two like atoms of a non-metal or metalloid to those atoms.", "Electrons between the atoms, as in an electride, count as an atom's unless the density has a maximum there.", "The values leave out spin–orbit coupling."], "structure": {"cell": {"a": 17.49, "b": 4.709, "c": 15.136, "beta": 128.29}, "sites": [["Ba", "4i", 0.1059, 0, 0.3506], ["Ba", "4i", 0.1368, 0, 0.0403], ["Al", "4i", 0.2394, 0, 0.6978], ["Al", "4i", 0.4293, 0, 0.3324], ["Bi", "4i", 0.1543, 0, 0.8078], ["Bi", "4i", 0.3509, 0, 0.4457], ["Bi", "4i", 0.4374, 0, 0.8446]], "relaxed_in": "r²SCAN+rVV10", "starting_structure": "a guess, made by putting other elements into a known structure and scaling its cell"}, "values": {"mean_charges_e": {"Ba": 1.27, "Al": 0.94, "Bi": -1.47}, "charges_of_unlike_sites_e": {"Al1": 1.07, "Al2": 0.81, "Bi1": -1.47, "Bi2": -1.39, "Bi3": -1.55}, "mean_basin_volumes_Å3": {"Ba": 30.2, "Al": 18.6, "Bi": 49.0}}, "ground_state": {"method": "r²SCAN+rVV10", "program": "our DFT code", "energy_above_hull_meV_per_atom": 89, "magnetic_order": "none"}, "run_times": {"this_property": ["Our DFT code, r²SCAN+rVV10 single point with Bader charges (14 atoms, 225 k-points): 25 s on 16 vCPUs (AMD EPYC)."]}}